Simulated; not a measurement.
{"formula": "La6Mg23Bi", "space_group": "Fm-3m", "property": "plasma frequency and Fermi velocity", "method": {"name": "r²SCAN", "program": "The DFT code and BoltzTraP2 26.3.1", "known_error": "In our tests on 28 metals, its plasma frequencies missed the measured ones by 13% in the median and were mostly too high, most of all in the magnets Fe and FeSn, at 1.7 and 2.6 times the measured."}, "notes": ["BoltzTraP2 interpolated the bands from 1330 irreducible k-points. The sums over the Fermi surface are at 300 K, without spin–orbit coupling. The plasma frequency is Drude's, unscreened. All electrons are taken to have one mean free path λ, which isn't calculated. Correlations that make electrons heavier are left out."], "structure": {"cell": {"a": 14.729}, "sites": [["La", "24e", 0.2801, 0, 0], ["Mg", "4a", 0, 0, 0], ["Mg", "24d", 0, 0.25, 0.25], ["Mg", "32f", 0.1243, 0.1243, 0.1243], ["Mg", "32f", 0.3284, 0.3284, 0.3284], ["Bi", "4b", 0.5, 0.5, 0.5]], "relaxed_in": "r²SCAN", "starting_structure": "a guess, made by putting other elements into another crystal's structure, and relaxing or resizing it with learned potentials"}, "values": {"plasma_frequency_eV": 1.91, "rms_fermi_velocity_1e5_m_per_s": 2.36, "resistivity_times_mean_free_path_1e-16_ohm_m2": 36.5}, "ground_state": {"method": "r²SCAN", "program": "dft", "energy_above_hull_meV_per_atom": 0, "magnetic_order": "none"}, "notes_on_the_results": {"notes": ["On their own k-mesh, these sums have 0.67 states per eV and atom at the Fermi level."]}, "run_times": {"this_property": ["r²SCAN single point with band energies, 14 runs (30 atoms, 4×4×4 k-mesh): from 9 s (bands at 10 k-points) to 3.8 min (bands at 320 k-points) on 16 vCPUs, summing to 33 min.", "BoltzTraP2, band interpolation and Boltzmann transport, 7 runs (30 atoms): from 3 s (13 bands, 20 irreducible k-points) to 53 s (13 bands, 1,330 irreducible k-points) on 4 vCPUs (AMD EPYC), summing to 87 s.", "Together these used 8.8 vCPU-hours."]}}